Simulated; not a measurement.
{"formula": "La4GeS3", "space_group": "R-3m", "property": "plasma frequency and Fermi velocity", "method": {"name": "r²SCAN+rVV10", "program": "The DFT code and BoltzTraP2 26.3.1", "known_error": "In our tests on 28 metals, its plasma frequencies missed the measured ones by 13% in the median and were mostly too high, most of all in the magnets Fe and FeSn, at 1.7 and 2.6 times the measured."}, "notes": ["BoltzTraP2 interpolated the bands from 765 irreducible k-points. The sums over the Fermi surface are at 300 K, without spin–orbit coupling. The plasma frequency is Drude's, unscreened. All electrons are taken to have one mean free path λ, which isn't calculated. Correlations that make electrons heavier are left out."], "structure": {"cell": {"a": 4.246, "c": 41.129}, "sites": [["La", "6c", 0, 0, 0.1271], ["La", "6c", 0, 0, 0.3757], ["Ge", "3a", 0, 0, 0], ["S", "3b", 0, 0, 0.5], ["S", "6c", 0, 0, 0.247]], "relaxed_in": "r²SCAN+rVV10", "starting_structure": "a guess, made by putting other elements into another crystal's structure, and relaxing or resizing it with learned potentials"}, "values": {"plasma_frequency_eV": 3.01, "rms_fermi_velocity_1e5_m_per_s": 5.35, "resistivity_times_mean_free_path_1e-16_ohm_m2": 30.6, "lowest_plasma_frequency_eV": 2.42, "highest_plasma_frequency_eV": 3.26, "resistivity_times_mean_free_path_along_best_axis_1e-16_ohm_m2": 25.7, "resistivity_times_mean_free_path_along_worst_axis_1e-16_ohm_m2": 49.6}, "ground_state": {"method": "r²SCAN+rVV10", "program": "dft", "energy_above_hull_meV_per_atom": 54, "magnetic_order": "none"}, "notes_on_the_results": {"notes": ["The plasma frequency is 3.26 eV in the ab plane and 2.42 along c, with a root mean square of 3.01. On their own k-mesh, these sums have 0.32 states per eV and atom at the Fermi level.", "The resistivity times λ is 25.7 × 10⁻¹⁶ Ω m² in the ab plane and 49.6 along c, with a harmonic mean of 30.6.", "The remaining notes are on the crystal's structure and ground state.", "The crystal lies 54 meV per atom above another structure of this formula, one built by analogy with a form of Ce₄GeS₃, in space group I4/mmm."]}, "run_times": {"this_property": ["r²SCAN+rVV10 single point with band energies (8 atoms, 256 k-points, bands at 49 k-points): 11 s on 4 vCPUs (AMD EPYC).", "r²SCAN+rVV10 single point with band energies, 6 runs (8 atoms, 256 k-points): from 8 s (bands at 111 k-points) to 22 s (bands at 765 k-points) on 16 vCPUs, summing to 1.8 min.", "BoltzTraP2, band interpolation and Boltzmann transport, 4 runs (8 atoms, 5 bands): from 3 s (49 irreducible k-points) to 5 s (765 irreducible k-points) on 4 vCPUs (Intel Xeon), summing to 16 s.", "Together these used 31 vCPU-minutes."]}}